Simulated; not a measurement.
{"series": "Pairs of Sc on a site of Zr with a defect on a site of O in monoclinic ZrO2, at the charge +2", "what_changes": "the partner", "about": "These values are gathered from the members' own records, and the series may have further members that aren't given here. A pair of members is compared in the methods that have both. The methods disagree on it if two put it in opposite orders, each by more than any stated margin, and it's otherwise too close to tell if one is within that margin. Signs are counted likewise. A percentage is null where the mean size is within the margin. Agreement between methods doesn't show that they're right.", "quantities": [{"quantity": "the relaxation volume with the Fermi level tied to the conduction band's edge, in Å³", "methods_and_checks": ["Plane-wave PAW DFT, from supercells' stresses, with each method on its own lattice. Against measurements, and as a share of their mean size, HSE06 missed the volumes of 12 dopants in Si, Ge, GaAs and diamond by 20% on average, the pressure shifts of 16 levels in Si, Ge, GaAs and InP by 19%, and the traceless dipoles of 6 defects in Si and diamond by 26%, with every clear sign right. Most of those levels' shifts are largely the band's own. No other host was checked, and so no oxide or nitride."], "members": [{"member": "Cl on a site of O", "HSE06": 5.7, "DD-r²SCAN": 5.8, "r²SCAN": 6.2}, {"member": "N on a site of O", "HSE06": 0.3, "DD-r²SCAN": 0.9, "r²SCAN": 0.9}], "agreement": {"margin": 0.7, "all methods": {"on_each_member's_sign": {"agree": 1, "disagree": 0, "too_close_to_tell": 1}, "on_each_pair's_order": {"agree": 1, "disagree": 0}}, "DD-r²SCAN against HSE06": {"on_each_member's_sign": {"agree": 1, "disagree": 0, "too_close_to_tell": 1}, "on_each_pair's_order": {"agree": 1, "disagree": 0}, "mean_difference": 0.35, "mean_absolute_difference_as_percent_of_the_mean_size": 11.7, "mean_absolute_difference_in_changes_between_members_as_percent_of_their_mean_size": 9.3}, "r²SCAN against HSE06": {"on_each_member's_sign": {"agree": 1, "disagree": 0, "too_close_to_tell": 1}, "on_each_pair's_order": {"agree": 1, "disagree": 0}, "mean_difference": 0.55, "mean_absolute_difference_as_percent_of_the_mean_size": 18.3, "mean_absolute_difference_in_changes_between_members_as_percent_of_their_mean_size": 1.9}}}]}